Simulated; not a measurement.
{"subject": "Diffusion of Zn along the coincidence interface of Ir(111) with Ti-terminated TiN(111)", "series": ["Solutes and the host's own atoms diffusing along the coincidence interface of Ir(111) with Ti-terminated TiN(111), in which the moving element changes", "Diffusion of Zn along interfaces of Ir (fcc), in which the liner or cap changes"], "method": "Plane-wave PAW r²SCAN, at a cutoff of 570 eV, with no spin–orbit coupling, zero-point energy, tunnelling or entropy. The periodic cell has 187 sites and one defect, 10.9 Å from its images. Its size is fixed, as are the atoms at its second interface, 13.4 Å away through the Ir and 9.4 Å on the other side. The perfect crystal's cell has 108 sites, and meshes that are about as dense. A learned potential proposed the defect's forms and the hops between them, some of several atoms at once, from 4.5 Å into the Ir, where heights are negative, to 1.0 Å beyond the interface. The guest wasn't tried on the sites of the TiN or inside that, where it may lie lower. An optimiser of ours then relaxed on r²SCAN's forces the forms that might be lowest, and the forms and saddles of the lowest routes, aiming at 0.03 eV/Å, on 4 k-points and with a Gaussian smearing of 0.25 eV. Those runs had no spin. It passed by those of the host's hops that the potential, corrected by the case's DFT results, put about 0.3 eV or more under their route's top. Hops in which atoms pass from site to site in a ring round the cell were left out. Each relaxed hop was traced from end to end, in steps that move no atom by more than about 1 Å, so a short one may have no points but its ends and its top. No frequencies were calculated. Each energy is a single point on 25 k-points, with a search for lower electronic states, extrapolated from a smearing of 0.15 eV. There the program solves a few k-points and interpolates to the rest, and the search's trials take a coarser mesh. The other methods are such single points on r²SCAN's deciding structures, on 25 k-points, scaled to their own volume of Ir: PBEsol (480 eV, lengths × 0.9959) and RPBE (480 eV, lengths × 1.011). Lengths, charges and moments are r²SCAN's. A route is a chain of hops that carries Zn on without end, at least partly along the named direction, and its migration barrier is its highest point over that defect's lowest form. A guest and its vacancy or extra atom travel together, within about half the cell's width, so routes on which they part are left out. Each activation energy counts from the lowest state in its own cell, so where the interface binds the mover it can have a higher one than the crystal and still carry more. An activation energy adds the cost of forming that defect from the lowest state of Zn in the same cell, with the host's atoms taken from or given to the perfect crystal.", "known_errors": "In random cases without a gap, a second search, twice as hard and on another potential, changed the easiest direction's value by 0.03 eV on average (2% of the mean value), and by over 0.1 eV in 4 of 32, and the other direction's by 0.02 eV on average (1% of the mean value), and by over 0.1 eV in 3 of 32. In tests, mostly of metals' grain boundaries, a new search in a cell of about twice the area changed the easiest direction's value by 0.15 eV on average (8% of the mean value), and by over 0.1 eV in 7 of 12, and the other direction's by 0.13 eV on average (6% of the mean value), and by over 0.1 eV in 3 of 11. One ordered boundary or interface at 0 K isn't a real one, which is more disordered and has many routes.", "lab_check": "This sort missed its lab check, of activation energies along wires' interfaces. Differences between liners or caps were off by 0.39 eV, or 128% of their measured size. Real liners and caps are often amorphous, and ours are crystals.", "clean_interface": {"method": "r²SCAN", "surface_cells_of_wire_and_partner": [16, 13], "angle_between_their_shortest_lattice_vectors_deg": 13.9, "wire_strain_percent": 0, "partner_principal_strains_percent": [0.8, 0.8], "wire_thickness_A": 13.4, "partner_thickness_A": 9.4, "wire_atoms_in_a_full_layer": 16, "wire_atoms_added_at_the_interface": 0, "wires_outer_layers": [{"atoms": 16, "spacing_from_the_partners_first_layer_A": 2.2}], "pairs_across_the_interface": {"Ir-N": {"shortest_A": 3.36}, "Ir-Ti": {"shortest_A": 2.41, "within_3.61_A": {"pairs_per_nm2": 46.9, "mean_A": 2.88}}}, "work_of_separation_J_m2": 5.85, "work_of_parting_one_layer_within_the_wire_J_m2": 3.65, "found_by": "learned potentials' searches over translations and the number of the wire's atoms, with the lowest forms relaxed in r²SCAN. The orientation and termination were chosen, and the interface was kept sharp."}, "doubts": ["Some of these results are doubtful; see the notes after them."], "in_the_perfect_crystal": [{"defect": "Zn on a site", "searched": {"PET-MAD": {"starts": 5, "forms": 1}, "r²SCAN": {"forms": 1}}, "forms": [{"form": "A", "Zn": {"neighbours_A": {"Ir": [2.72, 2.72, 2.72, 2.72, 2.72, 2.72, 2.72, 2.72, 2.72, 2.72, 2.72, 2.72]}, "next_atom_beyond_those_A": 3.83, "Voronoi_volume_A3": 14.3, "from_the_nearest_Ir_site_A": 0.0, "Bader_charge_e": 0.7}, "over_the_lowest_form_eV": {"r²SCAN": 0.0}}], "lowest_form_over_the_lowest_state_of_Zn_here_eV": {"r²SCAN": 0.0, "PBEsol": 0.0, "RPBE": 0.0}}, {"defect": "Zn in place of Ir, with one Ir vacancy", "searched": {"PET-MAD": {"starts": 20, "forms": 5, "paths": 12}, "r²SCAN": {"forms": 4, "paths": 2, "further_tops_looked_at": 1}}, "forms": [{"form": "A", "Zn": {"neighbours_A": {"Ir": [2.71, 2.71, 2.71, 2.71, 2.72, 2.72, 2.73, 2.74, 2.74, 2.74, 2.75, 2.78]}, "next_atom_beyond_those_A": 3.8, "Voronoi_volume_A3": 14.4, "from_the_nearest_Ir_site_A": 0.03, "Bader_charge_e": 0.71}, "emptiest_Ir_site_before_it_was_emptied": {"neighbours_A": {"Ir": [2.72, 2.72, 2.72, 2.72, 2.72, 2.72, 2.72, 2.72, 2.72, 2.72, 2.72, 2.72]}, "next_atom_beyond_those_A": 3.84, "Voronoi_volume_A3": 14.2}, "nearest_atom_to_that_site_now_A": 2.65, "Zn_to_that_A": 5.4, "over_the_lowest_form_eV": {"r²SCAN": 0.0}}, {"form": "B", "Zn": {"neighbours_A": {"Ir": [2.66, 2.66, 2.66, 2.66, 2.71, 2.71, 2.79, 2.79, 2.79, 2.79, 2.85]}, "next_atom_beyond_those_A": 3.7, "Voronoi_volume_A3": 15.7, "from_the_nearest_Ir_site_A": 0.14, "Bader_charge_e": 0.67}, "emptiest_Ir_site_before_it_was_emptied": {"neighbours_A": {"Ir": [2.72, 2.72, 2.72, 2.72, 2.72, 2.72, 2.72, 2.72, 2.72, 2.72, 2.72, 2.72]}, "next_atom_beyond_those_A": 3.84, "Voronoi_volume_A3": 14.2}, "nearest_atom_to_that_site_now_A": 2.58, "Zn_to_that_A": 2.58, "over_the_lowest_form_eV": {"r²SCAN": 0.04}}, {"form": "C", "Zn": {"neighbours_A": {"Ir": [2.71, 2.71, 2.72, 2.72, 2.72, 2.72, 2.73, 2.73, 2.73, 2.73, 2.74, 2.74]}, "next_atom_beyond_those_A": 3.83, "Voronoi_volume_A3": 14.3, "from_the_nearest_Ir_site_A": 0.01, "Bader_charge_e": 0.69}, "emptiest_Ir_site_before_it_was_emptied": {"neighbours_A": {"Ir": [2.72, 2.72, 2.72, 2.72, 2.72, 2.72, 2.72, 2.72, 2.72, 2.72, 2.72, 2.72]}, "next_atom_beyond_those_A": 3.84, "Voronoi_volume_A3": 14.2}, "nearest_atom_to_that_site_now_A": 2.67, "Zn_to_that_A": 4.71, "over_the_lowest_form_eV": {"r²SCAN": 0.06}}], "lowest_form_over_the_lowest_state_of_Zn_here_eV": {"r²SCAN": 1.63, "PBEsol": 1.88, "RPBE": 1.54}, "main_hops": [{"hop": 1, "between_forms": ["B", "B"], "atoms_that_move_A": [["Zn", 2.44]], "Zn_at_the_top": {"neighbours_A": {"Ir": [2.44, 2.44, 2.44, 2.44]}, "next_atom_beyond_those_A": 2.99, "Voronoi_volume_A3": 17.7, "Bader_charge_e": 0.65}, "top_over_its_two_ends_eV": {"r²SCAN": [0.55, 0.55]}, "top_over_the_lowest_form_eV": {"r²SCAN": 0.59}}, {"hop": 2, "between_forms": ["B", "B"], "atoms_that_move_A": [["Ir", 2.71]], "Ir_at_the_top": {"neighbours_A": {"Ir": [2.46, 2.5, 2.52, 2.84, 2.84, 3.0, 3.01], "Zn": [2.46]}, "next_atom_beyond_those_A": 3.54, "Voronoi_volume_A3": 17.8, "Bader_charge_e": -0.02}, "top_over_its_two_ends_eV": {"r²SCAN": [2.43, 2.43]}, "top_over_the_lowest_form_eV": {"r²SCAN": 2.48}}], "lowest_route_in_any_direction": {"hops_in_a_repeat": 4, "repeat_A": 2.72, "highest_hop": 2, "migration_barrier_eV": {"r²SCAN": 2.48, "PBEsol": 2.56, "RPBE": 2.33}}}, {"defect": "Zn as an interstitial, or on a site beside an interstitial Ir atom", "not_calculated": "The learned potential put this defect's forms, and any routes that it found, over 1 eV above another's."}], "at_the_interface": [{"defect": "Zn on a site", "searched": {"PET-MAD": {"starts": 28, "forms": 12}, "r²SCAN": {"forms": 6}}, "forms": [{"form": "A", "Zn": {"height_A": -3.31, "neighbours_A": {"Ir": [2.7, 2.71, 2.71, 2.72, 2.72, 2.73, 2.75, 2.75, 2.76, 2.77, 2.79, 2.8]}, "next_atom_beyond_those_A": 3.78, "Voronoi_volume_A3": 14.6, "from_the_nearest_Ir_site_A": 0.05, "Bader_charge_e": 0.67}, "over_the_lowest_form_eV": {"r²SCAN": 0.0}}, {"form": "B", "Zn": {"height_A": -3.3, "neighbours_A": {"Ir": [2.69, 2.72, 2.72, 2.72, 2.73, 2.75, 2.75, 2.76, 2.77, 2.79, 2.79, 2.8]}, "next_atom_beyond_those_A": 3.74, "Voronoi_volume_A3": 14.7, "from_the_nearest_Ir_site_A": 0.06, "Bader_charge_e": 0.67}, "over_the_lowest_form_eV": {"r²SCAN": 0.05}}, {"form": "C", "Zn": {"height_A": -3.29, "neighbours_A": {"Ir": [2.71, 2.72, 2.72, 2.73, 2.75, 2.76, 2.76, 2.77, 2.77, 2.78, 2.79, 2.82]}, "next_atom_beyond_those_A": 3.79, "Voronoi_volume_A3": 14.8, "from_the_nearest_Ir_site_A": 0.06, "Bader_charge_e": 0.66}, "over_the_lowest_form_eV": {"r²SCAN": 0.07}}], "lowest_form_over_the_lowest_state_of_Zn_here_eV": {"r²SCAN": 0.0, "PBEsol": 0.0, "RPBE": 0.0}}, {"defect": "Zn in place of Ir, with one Ir vacancy", "searched": {"PET-MAD": {"starts": 292, "forms": 277, "paths": 735}, "r²SCAN": {"forms": 53, "paths": 26, "further_tops_looked_at": 17}}, "forms": [{"form": "A", "Zn": {"height_A": -3.31, "neighbours_A": {"Ir": [2.7, 2.71, 2.72, 2.72, 2.72, 2.73, 2.74, 2.74, 2.77, 2.77, 2.77, 2.81]}, "next_atom_beyond_those_A": 3.8, "Voronoi_volume_A3": 14.6, "from_the_nearest_Ir_site_A": 0.05, "Bader_charge_e": 0.67}, "emptiest_Ir_site_before_it_was_emptied": {"height_A": -3.42, "neighbours_A": {"Ir": [2.68, 2.68, 2.68, 2.69, 2.69, 2.69, 2.72, 2.72, 2.72, 2.74, 2.74, 2.74]}, "next_atom_beyond_those_A": 3.82, "Voronoi_volume_A3": 14.0}, "nearest_atom_to_that_site_now_A": 2.55, "Zn_to_that_A": 4.73, "over_the_lowest_form_eV": {"r²SCAN": 0.0}}, {"form": "B", "Zn": {"height_A": -3.4, "neighbours_A": {"Ir": [2.59, 2.67, 2.67, 2.7, 2.71, 2.75, 2.75, 2.78, 2.79, 2.8, 2.81]}, "next_atom_beyond_those_A": 3.71, "Voronoi_volume_A3": 15.4, "from_the_nearest_Ir_site_A": 0.03, "Bader_charge_e": 0.64}, "emptiest_Ir_site_before_it_was_emptied": {"height_A": -3.42, "neighbours_A": {"Ir": [2.68, 2.68, 2.68, 2.69, 2.69, 2.69, 2.72, 2.72, 2.72, 2.74, 2.74, 2.74]}, "next_atom_beyond_those_A": 3.82, "Voronoi_volume_A3": 14.0}, "nearest_atom_to_that_site_now_A": 2.53, "Zn_to_that_A": 2.73, "over_the_lowest_form_eV": {"r²SCAN": 0.05}}, {"form": "C", "Zn": {"height_A": -3.3, "neighbours_A": {"Ir": [2.71, 2.72, 2.73, 2.73, 2.74, 2.75, 2.76, 2.76, 2.76, 2.77, 2.77, 2.79]}, "next_atom_beyond_those_A": 3.73, "Voronoi_volume_A3": 14.7, "from_the_nearest_Ir_site_A": 0.08, "Bader_charge_e": 0.66}, "emptiest_Ir_site_before_it_was_emptied": {"height_A": -1.22, "neighbours_A": {"Ti": [2.41], "Ir": [2.67, 2.67, 2.67, 2.69, 2.69, 2.7, 2.72, 2.73, 2.74]}, "next_atom_beyond_those_A": 3.47, "Voronoi_volume_A3": 14.5}, "nearest_atom_to_that_site_now_A": 2.15, "Zn_to_that_A": 4.74, "over_the_lowest_form_eV": {"r²SCAN": 0.08}}, {"form": "D", "Zn": {"height_A": -3.3, "neighbours_A": {"Ir": [2.72, 2.72, 2.74, 2.74, 2.74, 2.75, 2.75, 2.76, 2.76, 2.77, 2.78, 2.79]}, "next_atom_beyond_those_A": 3.8, "Voronoi_volume_A3": 14.7, "from_the_nearest_Ir_site_A": 0.07, "Bader_charge_e": 0.66}, "emptiest_Ir_site_before_it_was_emptied": {"height_A": -1.22, "neighbours_A": {"Ti": [2.41], "Ir": [2.67, 2.67, 2.67, 2.69, 2.69, 2.7, 2.72, 2.73, 2.74]}, "next_atom_beyond_those_A": 3.47, "Voronoi_volume_A3": 14.5}, "nearest_atom_to_that_site_now_A": 2.16, "Zn_to_that_A": 4.56, "over_the_lowest_form_eV": {"r²SCAN": 0.09}}, {"form": "E", "Zn": {"height_A": -3.48, "neighbours_A": {"Ir": [2.6, 2.62, 2.62, 2.67, 2.67, 2.71, 2.74, 2.76, 2.79, 2.79, 2.79]}, "next_atom_beyond_those_A": 3.69, "Voronoi_volume_A3": 15.0, "from_the_nearest_Ir_site_A": 0.1, "Bader_charge_e": 0.64}, "emptiest_Ir_site_before_it_was_emptied": {"height_A": -3.39, "neighbours_A": {"Ir": [2.67, 2.68, 2.69, 2.7, 2.71, 2.71, 2.72, 2.74, 2.74, 2.74, 2.78, 2.8]}, "next_atom_beyond_those_A": 3.8, "Voronoi_volume_A3": 14.3}, "nearest_atom_to_that_site_now_A": 2.47, "Zn_to_that_A": 2.67, "over_the_lowest_form_eV": {"r²SCAN": 0.25}}, {"form": "F", "Zn": {"height_A": -3.31, "neighbours_A": {"Ir": [2.71, 2.71, 2.71, 2.72, 2.72, 2.73, 2.74, 2.74, 2.75, 2.77, 2.79, 2.81]}, "next_atom_beyond_those_A": 3.81, "Voronoi_volume_A3": 14.6, "from_the_nearest_Ir_site_A": 0.06, "Bader_charge_e": 0.66}, "emptiest_Ir_site_before_it_was_emptied": {"height_A": -3.38, "neighbours_A": {"Ir": [2.69, 2.7, 2.7, 2.71, 2.71, 2.72, 2.72, 2.72, 2.74, 2.75, 2.75, 2.76]}, "next_atom_beyond_those_A": 3.77, "Voronoi_volume_A3": 14.3}, "nearest_atom_to_that_site_now_A": 2.56, "Zn_to_that_A": 4.65, "over_the_lowest_form_eV": {"r²SCAN": 0.25}}, {"form": "G", "Zn": {"height_A": -3.31, "neighbours_A": {"Ir": [2.72, 2.72, 2.72, 2.72, 2.72, 2.73, 2.74, 2.75, 2.76, 2.77, 2.78, 2.81]}, "next_atom_beyond_those_A": 3.82, "Voronoi_volume_A3": 14.6, "from_the_nearest_Ir_site_A": 0.1, "Bader_charge_e": 0.67}, "emptiest_Ir_site_before_it_was_emptied": {"height_A": -1.1, "neighbours_A": {"Ti": [2.43, 3.06, 3.12], "Ir": [2.65, 2.69, 2.71, 2.74, 2.74, 2.75, 2.75, 2.76, 2.8]}, "next_atom_beyond_those_A": 3.67, "Voronoi_volume_A3": 14.6}, "nearest_atom_to_that_site_now_A": 2.25, "Zn_to_that_A": 5.91, "over_the_lowest_form_eV": {"r²SCAN": 0.6}}], "lowest_form_over_the_lowest_state_of_Zn_here_eV": {"r²SCAN": 1.25, "PBEsol": 1.53, "RPBE": 1.19}, "main_hops": [{"hop": 1, "between_forms": ["B", "E"], "atoms_that_move_A": [["Zn", 2.65]], "Zn_at_the_top": {"height_A": -3.42, "neighbours_A": {"Ir": [2.41, 2.45, 2.47, 2.5]}, "next_atom_beyond_those_A": 2.84, "Voronoi_volume_A3": 17.5, "Bader_charge_e": 0.65}, "top_over_its_two_ends_eV": {"r²SCAN": [0.93, 0.73]}, "top_over_the_lowest_form_eV": {"r²SCAN": 0.98}}, {"hop": 2, "between_forms": ["one that isn't listed", "one that isn't listed"], "atoms_that_move_A": [["Ir", 2.79]], "Ir_at_the_top": {"height_A": -2.28, "neighbours_A": {"Ir": [2.53, 2.54, 2.55, 2.56, 2.74, 2.8, 3.05], "Zn": [2.83]}, "next_atom_beyond_those_A": 3.3, "Voronoi_volume_A3": 17.5, "Bader_charge_e": -0.08}, "top_over_the_lowest_form_eV": {"r²SCAN": 2.51}}, {"hop": 3, "between_forms": ["F", "one that isn't listed"], "atoms_that_move_A": [["Ir", 2.63]], "Ir_at_the_top": {"height_A": -3.31, "neighbours_A": {"Ir": [2.5, 2.51, 2.54, 2.57, 2.71, 2.92, 2.94, 2.97]}, "next_atom_beyond_those_A": 3.42, "Voronoi_volume_A3": 17.7, "Bader_charge_e": 0.04}, "top_over_the_lowest_form_eV": {"r²SCAN": 2.51}}, {"hop": 4, "between_forms": ["G", "F"], "atoms_that_move_A": [["Ir", 2.53]], "Ir_at_the_top": {"height_A": -2.18, "neighbours_A": {"Ir": [2.5, 2.55, 2.55, 2.56, 2.72, 2.86, 2.97, 3.03]}, "next_atom_beyond_those_A": 3.52, "Voronoi_volume_A3": 17.9, "Bader_charge_e": -0.04}, "top_over_its_two_ends_eV": {"r²SCAN": [1.96, 2.31]}, "top_over_the_lowest_form_eV": {"r²SCAN": 2.56}}], "lowest_route_along_[-101]": {"hops_in_a_repeat": 31, "repeat_A": {"[-101]": 10.88, "[1-21]": 0.0}, "highest_hop": 4, "migration_barrier_eV": {"r²SCAN": 2.56, "PBEsol": 2.59, "RPBE": 2.33}}, "lowest_route_along_[1-21]": {"hops_in_a_repeat": 31, "repeat_A": {"[-101]": 5.44, "[1-21]": 9.42}, "highest_hop": 4, "migration_barrier_eV": {"r²SCAN": 2.56, "PBEsol": 2.59, "RPBE": 2.33}}}, {"defect": "Zn as an interstitial, or on a site beside an interstitial Ir atom", "not_calculated": "The learned potential put this defect's forms, and any routes that it found, over 1 eV above another's."}], "result": {"in the perfect crystal": {"carried_in_r²SCAN_by": "Zn in place of Ir, with one Ir vacancy", "activation_energy_eV": {"r²SCAN": 4.11, "PBEsol": 4.43, "RPBE": 3.88}}, "along [-101]": {"carried_in_r²SCAN_by": "Zn in place of Ir, with one Ir vacancy", "activation_energy_eV": {"r²SCAN": 3.81, "PBEsol": 4.12, "RPBE": 3.52}}, "along [1-21]": {"carried_in_r²SCAN_by": "Zn in place of Ir, with one Ir vacancy", "activation_energy_eV": {"r²SCAN": 3.81, "PBEsol": 4.12, "RPBE": 3.52}}, "segregation_energy_eV_negative_if_bound": {"r²SCAN": -0.2, "PBEsol": -0.18, "RPBE": -0.19}, "easiest_top_over_the_lowest_state_in_the_perfect_crystal_eV": {"r²SCAN": 3.61, "PBEsol": 3.93, "RPBE": 3.33}, "easiest_direction_less_the_perfect_crystal_eV": {"r²SCAN": -0.3, "PBEsol": -0.32, "RPBE": -0.36}, "agreement": "The methods agree on the sign. In r²SCAN, PBEsol and RPBE the activation energy is lower along the interface. They span 0.06 eV, or 17% of the largest.", "with_the_segregation_energy_counted": {"about": "That difference plus the segregation energy is the change in the activation energy of the flux of Zn, while it's dilute and in equilibrium with the perfect crystal. A strongly bound one soon fills its sites, and then gains less.", "easiest_direction_less_the_perfect_crystal_eV": {"r²SCAN": -0.5, "PBEsol": -0.5, "RPBE": -0.55}, "agreement": "The methods agree on the sign. In r²SCAN, PBEsol and RPBE that flux has a lower activation energy along the interface. They span 0.05 eV, or 9% of the largest."}, "log10_rates": {"about": "The common logarithm of (kT/h) exp(−E/kT), per second, with that activation energy as E. The prefactor is assumed, and entropies and correlation are left out, so it may be off by a few powers of ten.", "at_100_C": {"easiest direction": {"r²SCAN": -38.6, "PBEsol": -42.8, "RPBE": -34.7, "spread": 8.1}, "perfect crystal": {"r²SCAN": -42.6, "PBEsol": -46.9, "RPBE": -39.5, "spread": 7.4}}, "at_400_C": {"easiest direction": {"r²SCAN": -15.4, "PBEsol": -17.7, "RPBE": -13.2, "spread": 4.5}, "perfect crystal": {"r²SCAN": -17.6, "PBEsol": -20.0, "RPBE": -15.9, "spread": 4.1}}}}, "structures": {"of": "Zn in place of Ir, with one Ir vacancy, at the interface, relaxed in r²SCAN", "cell_A": [[10.8748, 0.0, 0.0], [-5.4374, 9.4178, 0.0], [5.4374, -3.1393, 22.7769]], "interface_at_z_A": 11.39, "symbols": "N N N N N N N N N N N N N Ti Ti Ti Ti Ti Ti Ti Ti Ti Ti Ti Ti Ti Ir Ir Ir Ir Ir Ir Ir Ir Ir Ir Ir Ir Ir Ir Ir Ir Ti Ti Ti Ti Ti Ti Ti Ti Ti Ti Ti Ti Ti N N N N N N N N N N N N N Ti Ti Ti Ti Ti Ti Ti Ti Ti Ti Ti Ti Ti N N N N N N N N N N N N N Ti Ti Ti Ti Ti Ti Ti Ti Ti Ti Ti Ti Ti Ir Ir Ir Ir Ir Ir Ir Ir Ir Ir Ir Ir Ir Ir Ir Ir Ir Ir Ir Ir Ir Ir Ir Ir Ir Ir Ir Ir Ir Ir Ir Ir Ir Ir Ir Ir Ir Ir Ir Ir Ir Ir Ir Ir Ir Ir Ir Ir Ir Ir Ir Ir Ir Ir Ir Ir Ir Ir Ir Ir Ir Ir Ir Ir Ir Ir Ir Ir Ir Ir Ir Ir Ir Ir Ir Ir Ir Ir Zn", "lowest_form_A": [[10.06, 3.41, 18.51], [12.15, 1.18, 18.54], [2.07, 4.09, 18.52], [14.24, -1.0, 18.51], [4.22, 1.89, 18.58], [4.96, 4.81, 18.58], [-0.0, 6.28, 18.48], [6.3, -0.26, 18.52], [7.12, 2.71, 18.58], [7.94, 5.58, 18.52], [8.32, -2.42, 18.51], [9.21, 0.51, 18.54], [11.26, -1.7, 18.54], [8.82, 2.23, 19.69], [10.87, -0.0, 19.68], [11.68, 2.86, 19.7], [12.95, -2.13, 19.7], [2.96, 0.66, 19.69], [3.66, 3.53, 19.69], [9.62, 5.13, 19.69], [5.07, -1.48, 19.69], [5.98, 1.4, 19.69], [6.66, 4.48, 19.69], [1.62, 5.77, 19.69], [8.0, -0.73, 19.7], [4.53, 6.53, 19.69], [-0.0, 6.28, 21.84], [4.01, -0.76, 21.88], [2.68, 1.65, 21.89], [1.41, 3.98, 21.88], [2.77, 6.32, 21.88], [6.72, -0.77, 21.88], [5.36, 1.6, 22.01], [4.14, 3.97, 22.01], [5.53, 6.27, 21.89], [9.54, -0.8, 21.83], [8.1, 1.49, 21.89], [6.81, 3.85, 22.01], [8.18, 6.21, 21.88], [12.23, -0.75, 21.83], [10.84, 1.55, 21.83], [9.53, 3.86, 21.88], [7.49, 7.19, 12.49], [9.61, 4.92, 12.43], [4.91, -1.38, 12.43], [0.9, 2.88, 12.49], [1.81, 5.85, 12.42], [7.93, -0.66, 12.49], [2.88, 0.73, 12.47], [3.81, 3.64, 12.5], [4.64, 6.55, 12.48], [10.88, -0.0, 12.5], [5.8, 1.48, 12.5], [6.69, 4.29, 12.5], [8.8, 2.12, 12.48], [-1.68, 6.72, 13.57], [0.46, 4.6, 13.57], [1.23, 7.51, 13.57], [2.54, 2.41, 13.67], [3.37, 5.32, 13.66], [9.6, -1.19, 13.64], [4.58, 0.25, 13.66], [5.44, 3.14, 13.71], [6.26, 6.0, 13.68], [12.54, -0.52, 13.64], [7.51, 0.99, 13.68], [8.36, 3.84, 13.66], [10.49, 1.69, 13.64], [7.95, 5.54, 14.84], [10.05, 3.38, 14.84], [0.0, 6.28, 14.76], [12.14, 1.2, 14.86], [2.1, 4.11, 14.84], [2.92, 7.01, 14.84], [3.34, -0.98, 14.84], [4.19, 1.92, 14.86], [5.01, 4.83, 14.86], [11.28, -1.7, 14.87], [6.26, -0.24, 14.83], [7.11, 2.66, 14.86], [9.21, 0.5, 14.87], [9.63, 5.07, 16.06], [11.72, 2.9, 16.08], [1.66, 5.8, 16.06], [2.93, 0.71, 16.1], [3.76, 3.62, 16.11], [4.58, 6.52, 16.1], [5.02, -1.46, 16.06], [5.86, 1.45, 16.11], [6.69, 4.35, 16.11], [12.96, -2.19, 16.08], [7.94, -0.72, 16.08], [8.79, 2.18, 16.1], [10.88, -0.0, 16.09], [8.37, 3.87, 17.34], [10.47, 1.7, 17.31], [0.42, 4.59, 17.32], [12.55, -0.5, 17.31], [2.51, 2.4, 17.33], [3.33, 5.31, 17.34], [9.2, 6.75, 17.32], [4.61, 0.23, 17.34], [5.44, 3.14, 17.38], [6.26, 6.04, 17.33], [6.68, -1.93, 17.32], [7.54, 0.97, 17.33], [9.6, -1.2, 17.31], [-4.08, 8.65, 1.39], [-0.02, 1.56, 1.39], [-1.41, 3.92, 1.41], [-2.73, 6.32, 1.4], [-1.34, 8.67, 1.4], [2.7, 1.57, 1.37], [1.32, 3.9, 1.41], [-0.0, 6.29, 1.45], [1.4, 8.61, 1.4], [5.46, 1.57, 1.37], [4.06, 3.9, 1.37], [2.74, 6.24, 1.41], [4.09, 8.62, 1.39], [8.16, 1.56, 1.37], [6.78, 3.95, 1.37], [5.44, 6.29, 1.37], [-2.72, 7.87, 3.62], [1.35, 0.79, 3.59], [-0.03, 3.14, 3.61], [-1.37, 5.5, 3.62], [0.0, 7.85, 3.62], [4.08, 0.8, 3.6], [2.7, 3.14, 3.59], [1.35, 5.49, 3.62], [2.73, 7.83, 3.62], [6.79, 0.78, 3.6], [5.43, 3.14, 3.6], [4.08, 5.48, 3.6], [5.44, 7.85, 3.59], [9.5, 0.78, 3.59], [8.14, 3.14, 3.6], [6.79, 5.5, 3.6], [-1.35, 7.06, 5.85], [2.72, 0.0, 5.82], [1.35, 2.35, 5.81], [-0.01, 4.72, 5.85], [1.34, 7.05, 5.84], [5.45, -0.01, 5.82], [4.07, 2.35, 5.81], [2.7, 4.7, 5.82], [4.07, 7.06, 5.82], [8.15, 0.0, 5.82], [6.79, 2.36, 5.82], [5.42, 4.7, 5.83], [6.79, 7.07, 5.82], [10.87, 0.0, 5.82], [9.5, 2.36, 5.82], [8.15, 4.72, 5.82], [4.11, -0.77, 7.99], [2.72, 1.57, 8.03], [1.35, 3.89, 8.0], [2.72, 6.24, 8.0], [6.82, -0.78, 8.0], [4.06, 3.91, 8.04], [5.41, 6.26, 8.05], [9.52, -0.8, 8.04], [8.16, 1.58, 8.04], [6.78, 3.96, 8.04], [8.12, 6.31, 8.01], [12.25, -0.76, 8.04], [10.85, 1.57, 8.04], [9.47, 3.94, 8.0], [1.24, 5.52, 10.06], [0.03, 7.75, 10.06], [4.15, 0.79, 10.33], [2.69, 3.1, 10.32], [4.02, 5.45, 10.32], [2.72, 7.77, 10.26], [6.86, 0.75, 10.38], [5.44, 3.14, 10.38], [6.78, 5.56, 10.34], [5.46, 7.87, 10.33], [9.52, 0.76, 10.34], [8.12, 3.2, 10.31], [-1.3, 5.59, 10.07], [-2.66, 7.91, 10.28], [1.33, 0.8, 10.35], [-0.08, 3.17, 10.27], [5.46, 1.59, 8.08]], "top_of_the_easiest_route_A": [[10.06, 3.41, 18.51], [12.15, 1.18, 18.54], [2.07, 4.09, 18.52], [14.24, -1.0, 18.51], [4.22, 1.89, 18.58], [4.96, 4.81, 18.58], [-0.0, 6.28, 18.48], [6.3, -0.26, 18.52], [7.12, 2.71, 18.58], [7.94, 5.58, 18.52], [8.32, -2.42, 18.51], [9.21, 0.51, 18.54], [11.26, -1.7, 18.54], [8.82, 2.23, 19.69], [10.87, -0.0, 19.68], [11.68, 2.86, 19.7], [12.95, -2.13, 19.7], [2.96, 0.66, 19.69], [3.66, 3.53, 19.69], [9.62, 5.13, 19.69], [5.07, -1.48, 19.69], [5.98, 1.4, 19.69], [6.66, 4.48, 19.69], [1.62, 5.77, 19.69], [8.0, -0.73, 19.7], [4.53, 6.53, 19.69], [-0.0, 6.28, 21.84], [4.01, -0.76, 21.88], [2.68, 1.65, 21.89], [1.41, 3.98, 21.88], [2.77, 6.32, 21.88], [6.72, -0.77, 21.88], [5.36, 1.6, 22.01], [4.14, 3.97, 22.01], [5.53, 6.27, 21.89], [9.54, -0.8, 21.83], [8.1, 1.49, 21.89], [6.81, 3.85, 22.01], [8.18, 6.21, 21.88], [12.23, -0.75, 21.83], [10.84, 1.55, 21.83], [9.53, 3.86, 21.88], [7.48, 7.18, 12.49], [9.56, 4.98, 12.59], [4.86, -1.43, 12.49], [0.87, 2.91, 12.29], [1.71, 5.88, 12.47], [7.87, -0.67, 12.49], [2.86, 0.73, 12.45], [3.78, 3.67, 12.49], [4.6, 6.57, 12.47], [10.85, 0.02, 12.48], [5.77, 1.48, 12.48], [6.65, 4.31, 12.53], [8.73, 2.11, 12.55], [-1.72, 6.72, 13.67], [0.43, 4.6, 13.58], [1.18, 7.52, 13.61], [2.47, 2.43, 13.6], [3.32, 5.34, 13.65], [9.57, -1.17, 13.63], [4.55, 0.24, 13.66], [5.4, 3.14, 13.7], [6.22, 6.02, 13.68], [12.51, -0.5, 13.63], [7.46, 0.99, 13.7], [8.31, 3.83, 13.73], [10.46, 1.71, 13.62], [7.9, 5.55, 14.88], [10.04, 3.36, 14.84], [-0.02, 6.28, 14.82], [12.1, 1.23, 14.82], [2.05, 4.11, 14.8], [2.9, 7.02, 14.84], [3.3, -0.97, 14.86], [4.15, 1.93, 14.84], [4.97, 4.84, 14.86], [11.25, -1.69, 14.86], [6.23, -0.23, 14.84], [7.06, 2.66, 14.89], [9.18, 0.49, 14.87], [9.61, 5.07, 16.08], [11.71, 2.9, 16.07], [1.66, 5.8, 16.07], [2.91, 0.72, 16.09], [3.74, 3.62, 16.1], [4.56, 6.53, 16.1], [5.0, -1.45, 16.08], [5.82, 1.45, 16.11], [6.66, 4.35, 16.12], [12.93, -2.18, 16.09], [7.92, -0.71, 16.08], [8.78, 2.18, 16.1], [10.86, 0.01, 16.08], [8.36, 3.87, 17.35], [10.46, 1.69, 17.31], [0.42, 4.59, 17.32], [12.53, -0.5, 17.31], [2.5, 2.4, 17.32], [3.32, 5.3, 17.33], [9.19, 6.75, 17.33], [4.6, 0.23, 17.34], [5.42, 3.14, 17.38], [6.24, 6.05, 17.33], [6.68, -1.92, 17.33], [7.53, 0.98, 17.34], [9.6, -1.2, 17.32], [-4.06, 8.65, 1.38], [-0.0, 1.55, 1.38], [-1.39, 3.91, 1.41], [-2.7, 6.32, 1.4], [-1.32, 8.67, 1.4], [2.72, 1.56, 1.36], [1.35, 3.89, 1.4], [0.02, 6.29, 1.45], [1.42, 8.61, 1.4], [5.48, 1.57, 1.37], [4.09, 3.9, 1.36], [2.75, 6.24, 1.42], [4.11, 8.62, 1.4], [8.18, 1.55, 1.36], [6.8, 3.94, 1.36], [5.47, 6.29, 1.37], [-2.69, 7.86, 3.6], [1.39, 0.78, 3.58], [0.01, 3.12, 3.6], [-1.34, 5.48, 3.61], [0.03, 7.84, 3.62], [4.12, 0.8, 3.6], [2.75, 3.14, 3.58], [1.39, 5.48, 3.61], [2.75, 7.84, 3.62], [6.83, 0.79, 3.6], [5.47, 3.14, 3.59], [4.13, 5.48, 3.6], [5.48, 7.84, 3.6], [9.54, 0.77, 3.6], [8.18, 3.14, 3.6], [6.83, 5.49, 3.59], [-1.31, 7.04, 5.82], [2.78, -0.01, 5.81], [1.4, 2.33, 5.78], [0.03, 4.68, 5.8], [1.39, 7.05, 5.83], [5.5, -0.0, 5.82], [4.14, 2.34, 5.8], [2.77, 4.69, 5.78], [4.12, 7.06, 5.82], [8.21, 0.02, 5.83], [6.87, 2.37, 5.84], [5.49, 4.7, 5.82], [6.83, 7.05, 5.82], [10.92, -0.01, 5.8], [9.56, 2.37, 5.81], [8.21, 4.7, 5.85], [-0.01, 6.16, 8.02], [4.17, -0.81, 8.01], [2.81, 1.54, 8.02], [1.52, 3.85, 7.92], [2.77, 6.23, 8.01], [6.91, -0.79, 8.02], [4.17, 3.91, 8.02], [5.48, 6.26, 8.05], [9.59, -0.78, 8.04], [8.29, 1.67, 8.06], [6.88, 3.96, 8.03], [8.18, 6.29, 8.02], [12.31, -0.78, 8.04], [10.96, 1.53, 7.98], [10.2, 3.64, 9.2], [1.25, 5.3, 10.14], [0.16, 7.84, 10.19], [4.22, 0.78, 10.32], [2.77, 3.07, 10.26], [4.03, 5.44, 10.31], [2.82, 7.8, 10.27], [6.94, 0.79, 10.36], [5.47, 3.17, 10.38], [6.79, 5.58, 10.3], [5.51, 7.92, 10.34], [8.09, 3.24, 10.49], [-1.4, 5.77, 10.42], [-2.68, 8.01, 10.3], [1.4, 0.84, 10.32], [-1.28, 0.87, 10.3], [5.55, 1.57, 8.07]]}, "notes_on_the_results": {"doubts": ["For Zn in place of Ir, with one Ir vacancy, at the interface: the host can rebuild around it into a structure that is 0.98 eV lower in r²SCAN, at the relaxations' settings. That was set aside, so its forms here are only metastable, and a route through rebuilt ones might have a lower top."]}, "run_times": ["search for forms and paths on the learned potential PET-MAD, 20 runs (107 to 187 atoms): 2 to 1,626 s each on 8 vCPUs (AMD EPYC, Intel Xeon).", "search for forms and paths on the learned potential PET-MAD, 2 runs (186 to 188 atoms): 5,910 to 9,758 s each on 16 vCPUs (Intel Xeon).", "force constants on the learned potential PET-MAD, from which DFT's optimiser starts, 27 runs (186 to 187 atoms): 68 to 398 s each on 8 vCPUs (AMD EPYC, Intel Xeon).", "r²SCAN relaxations of forms, paths and saddles in the DFT code, 28 runs (186 to 187 atoms): 19 to 255 s each on one H100.", "r²SCAN single point, with a search for lower electronic states, in the DFT code, 20 runs (107 to 187 atoms): 41 to 133 s each on one H100.", "PBEsol stresses of the perfect crystal, for its lattice, in the DFT code (1 atoms): 5 s on 16 vCPUs (AMD EPYC).", "PBEsol single point, with a search for lower electronic states, in the DFT code, 10 runs (107 to 187 atoms): 22 to 44 s each on one H100.", "RPBE stresses of the perfect crystal, for its lattice, in the DFT code (1 atoms): 5 s on 16 vCPUs (AMD EPYC).", "RPBE single point, with a search for lower electronic states, in the DFT code, 10 runs (107 to 187 atoms): 25 to 47 s each on one H100.", "r²SCAN single point, with a search for lower electronic states, in the DFT code, 2 runs (108 to 187 atoms): 49 to 126 s each on one H200.", "PBEsol single point, with a search for lower electronic states, in the DFT code, 2 runs (108 to 187 atoms): 20 to 70 s each on one H200.", "RPBE single point, with a search for lower electronic states, in the DFT code, 2 runs (108 to 187 atoms): 27 to 78 s each on one H200.", "r²SCAN relaxations of forms, paths and saddles in the DFT code, 6 runs (107 to 108 atoms): 356 to 1,026 s each on 8 vCPUs (AMD EPYC 9755, Intel Xeon)."]}